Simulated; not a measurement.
{"reaction": "Cu(hfac) + N2O → CuO(hfac) + N2", "what": "Oxidation in the gas: N2O gives its O to the metal.", "abbreviations": {"hfac": "hexafluoroacetylacetonate, C5HO2F6"}, "about": "One reaction of two uncharged molecules in the gas. The first is a precursor for atomic layer or chemical vapour deposition, a fragment of one or the product of its earlier exchanges, and the other a co-reactant, etchant, by-product or radical that it may meet. Such reactions run where doses overlap, and are only analogues of those on a surface. The reaction was listed by rule, so the same pair may react faster in another way, and its molecules may never have been made. Each is taken as a monomer, though some, such as BH3 and many of Al's, dimerise. Formulas show which atoms are joined, and no multiple bonds.", "method": {"program": "PySCF 2.15.1, in Gaussian basis sets with density fitting. Elements beyond Kr have scalar-relativistic core potentials, and lighter ones no relativity.", "search": "The learned potential OrbMol-v2 searched each molecule's shapes, conformers and spins. It sought the path from random guesses with the bonds half made, and by drawing the free molecules together, and followed each saddle down on both sides. Isomers of one complex are taken to interconvert freely.", "structures": "The lowest few forms of each molecule and the lowest path's saddles were relaxed in ωB97X-D3(BJ), in def2-TZVP with def2-SVP on C and H. So were that path's intermediates, and the reactants' complex and the deepest one where the potential binds them by over 34 kJ/mol, in one whole spin. That functional also gave the harmonic vibrations (by finite differences), the dipoles, the Mayer bond orders and the Hirshfeld charges, whose free atoms are spherical, spin-restricted Hartree–Fock ones.", "energies": "Single points on those structures in def2-TZVPD, with no counterpoise correction. ωB97M-V is the main method, and each molecule has the spin that is lowest in it. Open shells are unrestricted, and so is a singlet saddle, pair's complex or molecule with a partly filled d shell, where ωB97X-D3(BJ) finds that lower. Those states were tested for stability only in that functional, from which the others start. The d⁰ molecules of Cr, Ru and Os were tested too, unless a doubt says otherwise, but are taken as open shells only where all four functionals prefer that by 8 kJ/mol or more, since exact exchange favours it. Other singlet molecules are restricted and untested. r²SCAN has no exact exchange, and usually puts barriers too low. Spin–orbit coupling is left out, but for the levels of free O, OH and halogen atoms, which are from separate first-order PBE0 runs in our DFT code.", "thermal_terms": "Ideal gases at 1 bar, of rigid rotors with unscaled harmonic vibrations, each in one conformer. The entropy of modes under about 100 cm⁻¹ is damped by Grimme's formula. All the methods share these terms.", "rates": "Transition-state theory from the free reactants over each saddle, with Eckart's tunnelling. That is in series with their meeting, as hard spheres 5 Å across, and with the products' parting, by detailed balance with such a meeting (or for a single product, with its falling apart at kT/h). They're forward rates, in the limit of high pressure, with any complex in a steady state. An error of 10 kJ/mol changes one eightfold at 300 °C. The shared entropies' error can be tenfold too, and isn't in the spread."}, "known_errors": ["Against measurements on small molecules, ωB97M-V missed three of our five marks. Its reaction enthalpies are off by 7 kJ/mol on average (8%) in 27 cases with no transition metal, which passed, and by 20 (24%) in 14 with one, which missed. Its 16 rates of abstraction are off threefold on average, which passed. Its 12 other rates are off twentyfold, and their changes between like cases by 106%, which missed. The worst are its only two of transition metals: Ti(NMe2)4 with NH3 is ten million times too slow, for no known reason, and Fe(CO)4 with H2, which changes spin, 20,000 times too fast. Its 20 activation energies are off by 7 kJ/mol (42%), which missed. In that order CCSD(T), which lacks that Ti case, is off by 6%, 16%, elevenfold, eightfold and 21%. Four more cases have no calculated rate. Nearly all the rates are of silanes and germanes, and none is of Mo, W, Ru, Rh or Ir, nor of an exchange between centres, a silylation, an addition to an oxo or a transfer of O.", "In 47 random cases with a rate, most of them small, a separate search from other random starts gave one over ten times higher in 1 (2%), by 300,000 times, and over ten times lower in 2.", "DFT refines only the potential's lowest saddle for a stage, unless that fails. "], "molecules": {"Cu(hfac)": {"spin": "singlet", "charges_e": ["Cu +0.47"], "dipole_D": 3.05, "symmetry_number": 2}, "N2O": {"spin": "singlet", "reacting_bonds": ["N–O 1.18 Å, order 1.74"], "charges_e": ["N +0.22"], "dipole_D": 0.16, "symmetry_number": 1}, "CuO(hfac)": {"spin": "triplet", "other_spins_over_it_kJ_mol": {"singlet, as one determinant that mixes spins (⟨S²⟩ is 1.00 in ωB97M-V), so the pure spin's gap can be twice this": {"ωB97M-V": 25.9, "PW6B95-D3(BJ)": 25.8, "PBE0-D3(BJ)": 24.1, "r²SCAN-D4": 30.6}}, "reacting_bonds": ["Cu–O 1.75 Å, order 1.18"], "charges_e": ["Cu +0.63"], "dipole_D": 1.32, "symmetry_number": 2}, "N2": {"spin": "singlet", "dipole_D": 0.0, "symmetry_number": 2}}, "reaction_enthalpy_at_298_K_kJ_mol": {"ωB97M-V": -36.2, "PW6B95-D3(BJ)": -22.3, "PBE0-D3(BJ)": -15.3, "r²SCAN-D4": -58.5, "range": "43.2 kJ/mol, 131% of their mean size", "signs": "agree"}, "of_which_zero_point_kJ_mol": -9.1, "reaction_entropy_at_298_K_J_mol_K": 7.7, "ωB97M-V_reaction_free_energy_at_1_bar_kJ_mol": {"100 °C": -38.8, "200 °C": -39.2, "300 °C": -39.7, "400 °C": -40.2}, "paths": [{"whole_spin": "singlet", "tries": 552, "path": "The lowest found. A lower one may exist.", "stages": [{"saddle_between": "the reactants' complex and the products' complex, by descents in DFT", "imaginary_mode_cm-1": "643i", "enthalpy_over_the_free_reactants_at_298_K_kJ_mol": {"ωB97M-V": 93.6, "PW6B95-D3(BJ)": 90.4, "PBE0-D3(BJ)": 85.1, "r²SCAN-D4": 32.2, "range": "61.4 kJ/mol, 82% of their mean size", "signs": "agree"}, "of_which_zero_point_kJ_mol": -8.2, "entropy_at_298_K_J_mol_K": -129.6, "parting": ["N–O 1.51 Å, order 0.64"], "forming": ["Cu–O 1.79 Å, order 0.94"], "charge_on_the_first_reactants_atoms_e": 0.24, "spin_on_them": -0.61, "structure_Å": "Cu 0.00 0.00 0.00; O 0.33 1.48 1.12; C 0.78 1.40 2.30; C 1.12 0.26 3.02; H 1.50 0.36 4.03; C 0.99 -1.03 2.46; O 0.58 -1.33 1.32; C 1.39 -2.25 3.32; F 0.33 -3.06 3.48; F 2.36 -2.95 2.69; F 1.85 -1.91 4.53; C 0.96 2.79 2.96; F 1.85 3.51 2.27; F -0.21 3.45 2.97; F 1.39 2.70 4.23; N -0.60 -3.00 -2.30; N -0.39 -2.21 -1.54; O -0.53 -0.71 -1.55"}], "lowest_complexes_found": [{"what": "the reactants' complex", "enthalpy_over_the_free_reactants_at_298_K_kJ_mol": {"ωB97M-V": -63.0, "PW6B95-D3(BJ)": -70.1, "PBE0-D3(BJ)": -77.1, "r²SCAN-D4": -102.6, "range": "39.6 kJ/mol, 51% of their mean size", "signs": "agree"}, "entropy_at_298_K_J_mol_K": -138.1, "parting": ["N–O 1.17 Å, order 1.87"], "forming": ["Cu–O 4.19 Å, order 0.02"], "other_bonds_between_the_two": ["Cu–N 1.90 Å, order 0.38"], "charge_on_the_first_reactants_atoms_e": -0.08}]}, {"whole_spin": "triplet", "tries": 924, "path": "The lowest found, which DFT didn't confirm whole, so it has no rate. A lower one may exist.", "stages": [{"no_saddle_in_DFT": "The potential has one between the reactants' complex and an intermediate with both the old and the new bonds. DFT converged one from it, but its descents didn't reach those minima.", "electronic_energy_of_the_potentials_saddle_over_the_free_reactants_kJ_mol": {"ωB97M-V": 166.5, "PW6B95-D3(BJ)": 152.0, "PBE0-D3(BJ)": 134.3, "r²SCAN-D4": 95.8, "range": "70.7 kJ/mol, 52% of their mean size", "signs": "agree"}}, {"saddle_between": "an intermediate with both the old and the new bonds and the products' complex, by descents on the potential, whose saddle is like this one", "imaginary_mode_cm-1": "612i", "enthalpy_over_the_free_reactants_at_298_K_kJ_mol": {"ωB97M-V": 105.5, "PW6B95-D3(BJ)": 112.1, "PBE0-D3(BJ)": 106.3, "r²SCAN-D4": 65.8, "range": "46.3 kJ/mol, 48% of their mean size", "signs": "agree"}, "of_which_zero_point_kJ_mol": -7.3, "entropy_at_298_K_J_mol_K": -133.8, "parting": ["N–O 1.54 Å, order 0.74"], "forming": ["Cu–O 1.84 Å, order 0.85"], "other_bonds_between_the_two": ["Cu–N 2.46 Å, order 0.16"], "charge_on_the_first_reactants_atoms_e": 0.36, "spin_on_them": 0.88, "structure_Å": "Cu 0.00 0.00 0.00; O -1.25 1.00 -0.98; C -0.95 1.91 -1.82; C 0.33 2.34 -2.18; H 0.43 3.13 -2.92; C 1.48 1.77 -1.62; O 1.56 0.85 -0.77; C 2.87 2.28 -2.09; F 3.53 1.29 -2.69; F 3.58 2.69 -1.03; F 2.77 3.30 -2.94; C -2.19 2.56 -2.48; F -2.98 3.08 -1.54; F -2.88 1.63 -3.15; F -1.85 3.53 -3.33; N -1.42 -1.47 1.36; N -0.40 -1.83 1.72; O 0.86 -1.17 1.13"}]}], "rates": {"whole_spin": "singlet", "°C": [100, 200, 300, 400], "log10_rate_constant_cm3_per_molecule_and_s": {"ωB97M-V": [-26.3, -23.4, -21.5, -20.2], "PW6B95-D3(BJ)": [-25.8, -23.1, -21.2, -19.9], "PBE0-D3(BJ)": [-25.1, -22.5, -20.8, -19.5], "r²SCAN-D4": [-17.7, -16.6, -15.9, -15.4], "range": [8.6, 6.8, 5.6, 4.8]}, "ωB97M-V_log10_chance_per_collision": [-16.8, -14.0, -12.2, -10.9], "ωB97M-V_limited_at_300_°C_by": "a saddle", "ωB97M-V_tunnelling_factor_at_the_highest_saddle": [1.3, 1.2, 1.1, 1.1]}, "doubts": ["N2O's saddles are easily missed. In 49 such reactions of carbonyls, half as many tries again raised three rates (6%) by two to six powers of ten, so a far faster path may exist.", "Some of these results are doubtful; see the notes after them."], "notes_on_the_results": {"doubts": ["The singlet saddle mixes spins (⟨S²⟩ is 0.69 in ωB97M-V, for 0), so one determinant describes it poorly, and nothing was projected out.", "On the potential the singlet saddle's descent towards the products stops in a strained form, about 37 kJ/mol over them. The way between the two wasn't sought, so the barrier may be higher.", "The rate is the singlet path's, which the products in their lowest spins can reach only by a change of spin. That crossing wasn't calculated, and can make it far slower, unless they can first form in that spin at little cost."]}, "run_times": ["search over shapes, conformers and spins, with the learned potential OrbMol-v2, 4 runs (2 to 16 atoms): 12 to 63 s each on 4 vCPUs (AMD EPYC, Intel Xeon).", "ωB97X-D3(BJ) relaxations and vibrations, and single points in four functionals, in PySCF, 2 runs (15 to 16 atoms): 1,725 to 16,443 s each on 16 vCPUs (AMD EPYC).", "ωB97X-D3(BJ) relaxations and vibrations, and single points in four functionals, in PySCF, 2 runs (2 to 3 atoms): 9 to 39 s each on 4 vCPUs (AMD EPYC).", "search for a reaction's path, with the learned potential OrbMol-v2, 6 runs (18 atoms): 947 to 1,485 s each on 16 vCPUs (AMD EPYC).", "ωB97X-D3(BJ) saddle search and vibrations, and single points in four functionals, in PySCF, 3 runs (18 atoms): 4,493 to 59,381 s each on 32 vCPUs (AMD EPYC, Intel Xeon).", "ωB97X-D3(BJ) relaxation of a complex, its vibrations, and single points in four functionals, in PySCF (18 atoms): 2,638 s on 32 vCPUs (Intel Xeon)."]}